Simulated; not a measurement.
{"formula": "Ba5Ni2", "space_group": "C2/c", "property": "plasma frequency and Fermi velocity", "method": {"name": "r²SCAN", "program": "The DFT code and BoltzTraP2 26.3.1", "known_error": "In our tests on 28 metals, its plasma frequencies missed the measured ones by 13% in the median and were mostly too high, most of all in the magnets Fe and FeSn, at 1.7 and 2.6 times the measured."}, "notes": ["BoltzTraP2 interpolated the bands from 2158 irreducible k-points. The sums over the Fermi surface are at 300 K, without spin–orbit coupling. The plasma frequency is Drude's, unscreened. All electrons are taken to have one mean free path λ, which isn't calculated. Correlations that make electrons heavier are left out."], "structure": {"cell": {"a": 18.929, "b": 7.434, "c": 8.207, "beta": 95.04}, "sites": [["Ba", "4e", 0, 0.0503, 0.25], ["Ba", "8f", 0.0946, 0.421, 0.9027], ["Ba", "8f", 0.2072, 0.068, 0.3306], ["Ni", "8f", 0.115, 0.2153, 0.5873]], "relaxed_in": "r²SCAN", "starting_structure": "a guess, made by putting other elements into a structure that a learned potential had relaxed, and scaling its cell"}, "values": {"plasma_frequency_eV": 1.38, "rms_fermi_velocity_1e5_m_per_s": 1.95, "resistivity_times_mean_free_path_1e-16_ohm_m2": 56.0, "lowest_plasma_frequency_eV": 1.21, "highest_plasma_frequency_eV": 1.46, "resistivity_times_mean_free_path_along_best_axis_1e-16_ohm_m2": 50.4, "resistivity_times_mean_free_path_along_worst_axis_1e-16_ohm_m2": 68.8}, "ground_state": {"method": "r²SCAN", "program": "dft", "energy_above_hull_meV_per_atom": 121, "magnetic_order": "none"}, "notes_on_the_results": {"notes": ["The plasma frequency is 1.46 eV along b, 1.44 at 6° from the normal to the bc plane and 1.21 at 6° from c, with a root mean square of 1.38. On their own k-mesh, these sums have 0.79 states per eV and atom at the Fermi level.", "The resistivity times λ is 50.4 × 10⁻¹⁶ Ω m² along b, 52.2 at 9° from the normal to the bc plane and 68.8 at 9° from c, with a harmonic mean of 56.0."]}, "run_times": {"this_property": ["r²SCAN single point with band energies, 10 runs (14 atoms, 100 k-points): from 15 s (bands at 50 k-points) to 4.0 min (bands at 1,079 k-points) on 16 vCPUs, summing to 13 min.", "BoltzTraP2, band interpolation and Boltzmann transport, 5 runs (14 atoms, 9 bands): from 2 s (50 irreducible k-points) to 21 s (2,158 irreducible k-points) on 4 vCPUs (AMD EPYC), summing to 33 s.", "Together these used 3.4 vCPU-hours."]}}